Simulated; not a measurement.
{"formula": "Mg4As2O", "space_group": "I4/mmm", "property": "infrared spectrum", "method": {"name": "r²SCAN, from the harmonic vibrations at Γ and the Born charges", "program": "dft", "known_error": "In our tests of r²SCAN on 200 measured infrared and Raman lines of 41 crystals, half of the frequencies were within 1.6% and nine in ten within 7%, soft ones worst, but no intensity was compared with a measurement."}, "notes": ["By symmetry, the optical modes are 2A1g + 2Eg, seen in Raman spectra alone; 3A2u + 4Eu, seen in infrared spectra alone; and B2u, seen in neither.", "Only a few kinds of bond are examined in naming a mode's motion, so it may also stretch others.", "The lines are at their harmonic, transverse frequencies. Stability away from Γ wasn't calculated. Intensities are areas, averaged over directions and for a mole of the formula as it's written. A relative one has the largest as 100, and is null where symmetry forbids the line. Brackets give the direction of the field that is absorbed. Only the main shares of the kinetic energy are given.", "The remaining notes are on the crystal's structure and ground state.", "The gap in r²SCAN is typically 20 to 30% too narrow, by our tests."], "caution": "Some of these results are doubtful; see the notes after them.", "values": {"infrared_active_lines": 7, "strongest_line_cm-1": 130, "its_intensity_km_per_mol": 1332, "total_intensity_km_per_mol": 5422, "highest_polar_longitudinal_frequency_cm-1": 560, "lines": [{"frequency_cm-1": 125, "symmetry": "Eg", "relative_intensity": null, "raman_active": true, "kinetic_energy": "As 75%, Mg 25%"}, {"frequency_cm-1": 130, "symmetry": "Eu (⊥ c)", "relative_intensity": 100, "raman_active": false, "kinetic_energy": "Mg 80%, As 20%"}, {"frequency_cm-1": 149, "symmetry": "Eg", "relative_intensity": null, "raman_active": true, "kinetic_energy": "Mg 75%, As 25%"}, {"frequency_cm-1": 188, "symmetry": "A2u (∥ c)", "relative_intensity": 48, "raman_active": false, "kinetic_energy": "O 54%, Mg 46%", "motion": "stretches Mg–O"}, {"frequency_cm-1": 193, "symmetry": "A1g", "relative_intensity": null, "raman_active": true, "kinetic_energy": "As 87%"}, {"frequency_cm-1": 195, "symmetry": "Eu (⊥ c)", "relative_intensity": 29, "raman_active": false, "kinetic_energy": "Mg 71%, As 22%"}, {"frequency_cm-1": 197, "symmetry": "B2u", "relative_intensity": null, "raman_active": false, "kinetic_energy": "Mg 100%"}, {"frequency_cm-1": 225, "symmetry": "A2u (∥ c)", "relative_intensity": 52, "raman_active": false, "kinetic_energy": "Mg 54%, As 42%"}, {"frequency_cm-1": 270, "symmetry": "A1g", "relative_intensity": null, "raman_active": true, "kinetic_energy": "Mg 87%"}, {"frequency_cm-1": 331, "symmetry": "Eu (⊥ c)", "relative_intensity": 56, "raman_active": false, "kinetic_energy": "Mg 78%, O 22%"}, {"frequency_cm-1": 397, "symmetry": "A2u (∥ c)", "relative_intensity": 32, "raman_active": false, "kinetic_energy": "Mg 63%, O 36%"}, {"frequency_cm-1": 517, "symmetry": "Eu (⊥ c)", "relative_intensity": 89, "raman_active": false, "kinetic_energy": "O 66%, Mg 34%", "motion": "stretches Mg–O"}]}, "structure": {"cell": {"a": 4.089, "c": 13.769}, "sites": [["Mg", "4c", 0, 0.5, 0], ["Mg", "4e", 0, 0, 0.168], ["As", "4e", 0, 0, 0.3602], ["O", "2a", 0, 0, 0]], "relaxed_in": "r²SCAN", "starting_structure": "a guess, made by putting other elements into another crystal's structure, and relaxing or resizing it with learned potentials"}, "ground_state": {"method": "r²SCAN", "program": "dft", "energy_above_hull_meV_per_atom": 88, "magnetic_order": "none"}, "notes_on_the_results": {"notes": ["The second strongest line, at 517 cm⁻¹, is 89% as strong as the strongest, so a small error could make them change places.", "The Born charges, as means over directions and each element's atoms, are 2.33 for Mg, −3.00 for As and −3.31 for O. A line's dipole needn't follow from the mean Born charges, since their principal values run from 1.40 to 2.74 for Mg."]}, "run_times": {"this_property": ["r²SCAN DFPT Γ-point phonons, permittivity and Born charges with their ground state (7 atoms, 147 k-points, 588-point k-mesh for the density and further k-points of its own for the field's response): 41 s on 16 vCPUs (Intel Xeon)."]}}